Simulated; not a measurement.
{"formula": "Fr2Cl13", "space_group": "P-1", "property": "plasma frequency and Fermi velocity", "method": {"name": "r²SCAN+rVV10", "program": "The DFT code and BoltzTraP2 26.3.1", "known_error": "In our tests on 28 metals, its plasma frequencies missed the measured ones by 13% in the median and were mostly too high, most of all in the magnets Fe and FeSn, at 1.7 and 2.6 times the measured."}, "notes": ["BoltzTraP2 interpolated the bands from 5611 irreducible k-points. The sums over the Fermi surface are at 300 K, without spin–orbit coupling. The plasma frequency is Drude's, unscreened. All electrons are taken to have one mean free path λ, which isn't calculated. Correlations that make electrons heavier are left out.", "The remaining notes are on the crystal's structure and ground state.", "Nearly all the compounds of Fr from which the hull is built are copies of like elements' compounds, so a missing competing phase is likelier than usual.", "DFT overbinds the Cl₃⁻ ion. In our test of the free ion, Cl⁻ and Cl₂ bind by 1.07 eV in CCSD(T), but by 1.50 in r²SCAN and 1.29 in HSE06. So a crystal that holds it can seem more stable than it is, by about that difference for each ion. In our tests on three salts of Br₃⁻ and I₃⁻, which are measured from the solid halogens, r²SCAN and HSE06 differed by under 0.1 eV, against 0.6 to 0.7 for those of F₃⁻."], "caution": "Some of these results are doubtful; see the notes after them.", "structure": {"cell": {"a": 6.957, "b": 7.146, "c": 10.493, "alpha": 103.92, "beta": 106.45, "gamma": 92.16}, "sites": [["Fr", "2i", 0.3089, 0.0944, 0.7733], ["Cl", "1a", 0, 0, 0], ["Cl", "2i", 0.0744, 0.2628, 0.4871], ["Cl", "2i", 0.1159, 0.7536, 0.0964], ["Cl", "2i", 0.2448, 0.7292, 0.4694], ["Cl", "2i", 0.3213, 0.6493, 0.9151], ["Cl", "2i", 0.507, 0.6022, 0.7893], ["Cl", "2i", 0.4137, 0.2323, 0.4816]], "relaxed_in": "r²SCAN+rVV10", "starting_structure": "a guess, made by putting other elements into another crystal's structure, with its cell estimated from like compounds, by learned potentials and a fit to DFT's volumes"}, "values": {"plasma_frequency_eV": 2.8, "rms_fermi_velocity_1e5_m_per_s": 10.8, "resistivity_times_mean_free_path_1e-16_ohm_m2": 67.1, "lowest_plasma_frequency_eV": 0.01, "highest_plasma_frequency_eV": 4.85, "resistivity_times_mean_free_path_along_best_axis_1e-16_ohm_m2": 22.4, "resistivity_times_mean_free_path_along_worst_axis_1e-16_ohm_m2": null}, "ground_state": {"method": "r²SCAN+rVV10", "program": "dft", "energy_above_hull_meV_per_atom": 86, "magnetic_order": "none"}, "notes_on_the_results": {"notes": ["The plasma frequency is 4.85 eV along a, 0.05 at 2° from b and 0.01 normal to the ab plane, with a root mean square of 2.80. On their own k-mesh, these sums have 0.083 states per eV and atom at the Fermi level.", "The resistivity times λ is 22.4 × 10⁻¹⁶ Ω m² along a and over 100000 across that direction, with a harmonic mean of 67.1. A product of over 999 isn't given as a value, since it is only rough, and the k-mesh's noise can make it far too low.", "A plasma frequency under 0.2 eV may be mostly the k-mesh's noise.", "Its free electrons move almost only along one direction. Such a metal often opens a gap by a Peierls distortion, which needs a larger cell or less symmetry than the relaxation allows.", "The remaining notes are on the crystal's structure and ground state.", "The crystal's relaxation moved far from the starting structure.", "Started from a learned potential's guess instead, DFT relaxes the crystal into another form, with space group P-1 and 30.92 Å³ per atom, which is 16 meV per atom lower, and which the energy above the hull doesn't count.", "In our runs, under 1% of the halogen-rich crystals that began from a measured structure were metals without moments. So the real crystal may distort, split its valences or take moments, and have a gap, though HSE06 seldom opened one in such a metal's own structure."]}, "run_times": {"this_property": ["r²SCAN+rVV10 single point with band energies, 14 runs (15 atoms, 120 k-points): from 26 s (bands at 99 k-points) to 15 min (bands at 1,122 k-points) on 16 vCPUs, summing to 60 min.", "BoltzTraP2, band interpolation and Boltzmann transport, 4 runs (15 atoms, 2 bands): from 2 s (99 irreducible k-points) to 14 s (1,924 irreducible k-points) on 4 vCPUs (AMD EPYC), summing to 23 s.", "BoltzTraP2, band interpolation and Boltzmann transport (15 atoms, 2 bands, 5,611 irreducible k-points): 68 s on 32 vCPUs (AMD EPYC).", "Together these used 17 vCPU-hours."]}}